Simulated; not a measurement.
{"series": "Wet etching by HF₂⁻, with 3 further water molecules: Si–N(SiH₃)₂, with NH₂ or OH on the centre", "what_changes": "the number of OH groups on the centre", "about": "These values are gathered from the members' own records, and the series may have further members that aren't given here. A pair of members is compared in the methods that have both. The methods disagree on it if two put it in opposite orders, each by more than any stated margin, and it's otherwise too close to tell if one is within that margin. Signs are counted likewise. A percentage is null where the mean size is within the margin. Agreement between methods doesn't show that they're right.", "quantities": [{"quantity": "the free-energy barrier at 25 °C, in kJ/mol, as the largest rise from the separate reactants, their complex or an intermediate", "methods_and_checks": ["Each cluster is a free molecule, whose name gives the bond that breaks after a dash, or as atoms 1 and 2 of its SMILES, and one step's rate isn't a film's etch rate. The functionals' values are def2-TZVPD single points by PySCF 2.15.1, in SMD water unless another continuum is named, on B3LYP-D4's structures, which a learned potential proposed, and with B3LYP-D4's vibrations. Any CCSD(T) is Psi4 1.11's DLPNO, with MP2's correction to the basis limit and ωB97M-V's solvation. The separate reactants are the cluster alone, and the etchant with its waters, each at 1 mol/L but for water, which is pure. Every method's barrier is along the path whose top is the lowest found by ωB97M-V, though it may start from a minimum beside that path, and every method's highest free energy is on that same path, which needn't be the lowest by the other methods. These calculations missed their check against measurements. ωB97M-V's barriers are 13 kJ/mol (17%) off on average for molecules in water, and order 49 of 53 clearly different pairs rightly, but its differences are about as far off as the measured ones are large. Against films' etch rates it's 27 kJ/mol (30%) off for Si, Ge and their compounds, and 44 (54%) too low for metals' oxides. It orders only 24 of 35 clear pairs of films rightly, and wrongly makes nitride faster than silica in dilute HF, and Ge slower than Si in H₂O₂."]}, {"quantity": "the path's highest free energy above the separate reactants at 25 °C, in kJ/mol", "methods_and_checks": ["Each cluster is a free molecule, whose name gives the bond that breaks after a dash, or as atoms 1 and 2 of its SMILES, and one step's rate isn't a film's etch rate. The functionals' values are def2-TZVPD single points by PySCF 2.15.1, in SMD water unless another continuum is named, on B3LYP-D4's structures, which a learned potential proposed, and with B3LYP-D4's vibrations. Any CCSD(T) is Psi4 1.11's DLPNO, with MP2's correction to the basis limit and ωB97M-V's solvation. The separate reactants are the cluster alone, and the etchant with its waters, each at 1 mol/L but for water, which is pure. Every method's barrier is along the path whose top is the lowest found by ωB97M-V, though it may start from a minimum beside that path, and every method's highest free energy is on that same path, which needn't be the lowest by the other methods. These calculations missed their check against measurements. ωB97M-V's barriers are 13 kJ/mol (17%) off on average for molecules in water, and order 49 of 53 clearly different pairs rightly, but its differences are about as far off as the measured ones are large. Against films' etch rates it's 27 kJ/mol (30%) off for Si, Ge and their compounds, and 44 (54%) too low for metals' oxides. It orders only 24 of 35 clear pairs of films rightly, and wrongly makes nitride faster than silica in dilute HF, and Ge slower than Si in H₂O₂."], "members": [{"member": "Si(NH₂)₃–N(SiH₃)₂", "ωB97M-V": 87.6, "PBE0-D3(BJ)": 79.8, "r²SCAN-D4": 67.8, "LC-ωPBE-D3(BJ)": 95.6, "CCSD(T)": 92.6}, {"member": "Si(NH₂)₂(OH)–N(SiH₃)₂", "ωB97M-V": 54.2, "PBE0-D3(BJ)": 53.9, "r²SCAN-D4": 37.9, "LC-ωPBE-D3(BJ)": 56.0, "ωB97M-V in C-PCM": 63.0}, {"member": "Si(NH₂)(OH)₂–N(SiH₃)₂", "ωB97M-V": 47.7, "PBE0-D3(BJ)": 51.0, "r²SCAN-D4": 36.2, "LC-ωPBE-D3(BJ)": 56.7, "ωB97M-V in C-PCM": 54.5}, {"member": "Si(OH)₃–N(SiH₃)₂", "ωB97M-V": 75.8, "PBE0-D3(BJ)": 71.8, "r²SCAN-D4": 55.8, "LC-ωPBE-D3(BJ)": 79.9, "CCSD(T)": 88.0, "ωB97M-V in C-PCM": 74.3}]}]}